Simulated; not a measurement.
{"formula": "La8IrGa3", "space_group": "P6_3mc", "property": "orbital make-up of the electronic states", "method": {"name": "r²SCAN, with Löwdin's projections of the states", "program": "our DFT code", "known_error": "In our tests on 61 crystals, our DFT code and VASP agreed within 0.05 eV on a centre and 1 point on a share nine times in ten, but another choice of orbitals often changes a share by 10 to 60% of itself, and typically moves a centre by 0.1 eV, or by 0.3 for an early metal's d and 0.7 for a metal's p."}, "notes": ["Our DFT code projects the states on free atoms' orbitals, made orthogonal by Löwdin's method, and our own script averages over energy, so counts and shares are approximate.", "A shell's centre is the mean energy of the middle 80% of its filled states, over all its element's atoms, and its marks are the means around their 10% and 90% points. Its count includes its share of the bonds, so a formally empty shell has one too.", "Energies are from the Fermi level, and states are counted down to −12 eV, or −17 for La 5d, Ga 4s and Ga 4p. A shell may have gaps between its marks, so its centre is a mean and needn't be a level. Weight in a distant band can pull a mark far out, and the centre too.", "Densities of states are of both spins, and are converged to about 5%, except beside narrow peaks and in dips. Those at the Fermi level are averaged over about 0.1 eV, so beside a steep edge they take in its tail.", "The rest of the states lies in shells that aren't named, such as most elements' outer s, or in no orbital, as between the atoms. Most metals' empty p shells aren't projected on, so their neighbours' counts and shares take in part of that weight.", "The d shell of La is wide enough to take in part of the neighbours' states, so its weight in the filled states and at the Fermi level can be too high.", "The f shell of La is empty in the free atom, so its count is mixed in from other states, and its weight in the filled states and at the Fermi level depends much on the projection.", "These states are calculated without spin–orbit coupling, which would split Ir 5d."], "values": {"filled_shells": {"La 5d": {"electrons_per_atom": 2.2, "centre_eV": -1.6, "lower_mark_eV": -4.4, "upper_mark_eV": -0.3}, "La 4f": {"electrons_per_atom": 0.2, "centre_eV": -1.29, "lower_mark_eV": -3.5, "upper_mark_eV": -0.2}, "Ir 5d": {"electrons_per_atom": 7.8, "centre_eV": -2.97, "lower_mark_eV": -3.2, "upper_mark_eV": -2.4}, "Ga 4s": {"electrons_per_atom": 1.2, "centre_eV": -5.86, "lower_mark_eV": -6.1, "upper_mark_eV": -5.3}, "Ga 4p": {"electrons_per_atom": 2.2, "centre_eV": -1.34, "lower_mark_eV": -2.1, "upper_mark_eV": -0.5}}, "states_at_the_fermi_level_per_eV_per_atom": 0.53, "mean_states_per_eV_per_atom_in_ranges_from_the_fermi_level": {"−1.5 to 0 eV": 0.89, "−0.3 to 0 eV": 0.71, "0 to 0.3 eV": 0.58, "0 to 1.5 eV": 1.32}, "shares_at_the_fermi_level_percent": {"La 5d": 66, "Ga 4p": 13, "La 4f": 8, "Ir 5d": 2, "the rest": 10}, "states_at_the_fermi_level_per_eV_per_atom_of_its_element": {"La 5d": 0.53, "La 4f": 0.068, "Ir 5d": 0.14, "Ga 4s": 0.01, "Ga 4p": 0.28}}, "structure": {"cell": {"a": 10.347, "c": 7.815}, "sites": [["La", "2a", 0, 0, 0], ["La", "2b", "1/3", "2/3", 0.0942], ["La", "6c", 0.1659, 0.8341, 0.8133], ["La", "6c", 0.458, 0.542, 0.4909], ["Ir", "2b", "1/3", "2/3", 0.7358], ["Ga", "6c", 0.1665, 0.8335, 0.2199]], "relaxed_in": "r²SCAN", "starting_structure": "a guess, made by putting other elements into a known structure and scaling its cell"}, "ground_state": {"method": "r²SCAN", "program": "our DFT code", "energy_above_hull_meV_per_atom": 0, "magnetic_order": "none"}, "notes_on_the_results": {"notes": ["Within 1.5 eV of the Fermi level the density of states, per eV and atom and averaged over about 0.1 eV, is highest (1.83) at the upper end of that range. Within 1.5 eV of the Fermi level it is lowest (0.48) at +0.05 eV."]}, "run_times": {"this_property": ["Our DFT code, r²SCAN single point with density of states (24 atoms, 80 k-points, 576-point k-mesh for the density of states): 5.0 min on 16 vCPUs (Intel Xeon)."]}}